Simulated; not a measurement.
{"material": "Fm-3m GeTe(110) on Cmc2₁ BaMgF₄(010)", "family": "junctions of semiconductors and insulators", "design": {"substrate": "BaMgF4", "film": "GeTe Fm-3m", "fit": 1}, "method": "One abrupt interface between two stoichiometric slabs in vacuum, at 0 K, with the film strained to the substrate. Indices are on the axes of each space group's standard setting. Each crystal was relaxed beforehand in r²SCAN+rVV10 in VASP. The learned potential PET-MAD ranked its faces and endings, and with D3 chose the arrangement, and but for magnetic metals and some other magnets set the film's thinning and inner displacements and each slab's far face, which DFT holds as they are. r²SCAN+rVV10 in our DFT code (PAW, 480 eV, dipole correction) relaxed up to 6 Å on each side of the interface, and the same atoms of each slab alone, for up to three pairs of endings. The values are those of the pair with the highest work of separation less the cost of its two cuts, which is the potential's less what the bare slabs gain in DFT. Band edges are those of the unstrained bulk crystals in HSE06, plus any spin–orbit shift from r²SCAN in VASP, lined up by the atoms' potentials in each slab's middle, and followed to the interface along any field there.", "check_against_measurements": {"summary": "The valence offsets were compared with published measurements on 103 pairs, whatever face was measured, and the conduction offsets on 40, many of them derived from measured gaps. They were 0.91 and 0.93 eV off (root mean square). Half of the valence offsets were within 0.38 eV, but 19 missed by over 1 eV, and the worst by 3.9 eV. Sorted afterwards, those with a face that is said to be made neutral by a partly filled plane, or with a warning of a field, did no better than predicting no change, and those with a gap of over 6 eV were about 1.2 eV off. The work and the dipole are unchecked. About a fifth of the library was added after this comparison: most of its magnets, ordered alloys and semimetals, every crystal of over 24 atoms, and those with Pr, Nd or a noble gas.", "properties": {"valence offset": {"bar": "missed, with a mean error in a change of 0.92 eV, against a bar of 0.35 and 1.76 for predicting no change", "least_change_taken_as_resolved": "0.95 eV"}, "conduction offset": {"bar": "missed, with a mean error in a change of 0.70 eV, against a bar of 0.35 and 1.42 for predicting no change", "least_change_taken_as_resolved": "0.95 eV"}}}, "known_limit": "Our DFT code often warns that a k-mesh, which is shifted off Γ, lacks the crystal's symmetry. For 107 bulk crystals with that warning, the HSE06 gaps were within 0.1 eV of VASP's. Its effect on the slabs is untested.", "warnings": ["Spin–orbit coupling may close or invert GeTe's gap, which these edges don't allow for, so they may be out by a few tenths of an eV.", "Nothing tests how far the two crystals would react in time, or whether this interface could be grown. Other faces, endings or oxygen contents can give very different values."], "substrate": {"formula": "BaMgF4", "space_group": "Cmc2_1", "lattice_lengths_A": [4.108, 14.245, 5.765], "face": "(010)", "cells_in_the_ending": 1, "outer_planes_before_relaxing": "F, F at 0.4 Å, Ba at 0.7 Å, MgF at 1.6 Å", "on_the_relaxed_bare_face": "each element's outermost atom lies at a depth of 0.0 Å for F, 0.9 Å for Ba and 1.4 Å for Mg", "hse06_gap_eV": 9.46, "r2scan_rvv10_gap_without_spin_orbit_coupling_eV": 8.11, "spin_orbit_coupling_included": true, "bare_ionisation_energy_eV": 10.18, "bare_electron_affinity_eV": 0.72}, "film": {"formula": "GeTe", "space_group": "Fm-3m", "lattice_lengths_A": [5.945, 5.945, 5.945], "face": "(110)", "cells_in_the_ending": 1, "outer_planes_before_relaxing": "GeTe, GeTe at 2.1 Å", "on_the_relaxed_bare_face": "each element's outermost atom lies at a depth of 0.0 Å for Te and 0.3 Å for Ge", "note": "The lattice lengths are the unstrained crystal's, and the bare levels the strained film's.", "hse06_gap_eV": 0.28, "r2scan_rvv10_gap_without_spin_orbit_coupling_eV": 0.12, "spin_orbit_coupling_included": true, "bare_ionisation_energy_eV": 4.5, "bare_electron_affinity_eV": 4.22}, "fit": "1 cell of GeTe(110) on 1 of BaMgF₄(010), with [1-10] along [100], in 23.7 Å² and 58 atoms; the film is strained by −2.3% and −3.0% in the plane and +1.4% along its normal", "values": {"valence_offset_eV": 5.63, "conduction_offset_eV": -3.55, "work_of_separation_J_per_m2": 0.35, "shortest_distance_across_A": 3.25, "interface_dipole_eV": -0.06, "alignment": "straddling (type I), with the lower conduction edge in GeTe and the higher valence edge in GeTe"}, "standard_errors": {}, "definitions": {"valence_offset_eV": "The film's valence edge less the substrate's.", "conduction_offset_eV": "The film's conduction edge less the substrate's.", "work_of_separation_J_per_m2": "The energy to part the interface into two relaxed slabs, with the film still strained.", "shortest_distance_across_A": "The shortest distance between an atom of the substrate and one of the film.", "interface_dipole_eV": "How far joining raises the film's levels against the substrate's, from where a common vacuum level puts them."}, "search": ["the learned potential PET-MAD, with D3's dispersion, relaxed 32 placings, and has a work of separation of 0.36 J/m² for this one", "BaMgF₄ ends, before relaxing and in one cell of its face, in F, F at 0.4 Å, Ba at 0.7 Å, MgF at 1.6 Å", "GeTe ends, before relaxing and in one cell of its face, in GeTe, GeTe at 2.1 Å"], "other_endings": [], "bonding": "shortest distance across 3.25 Å (Ge–F, the film's atom first); contacts within 1.17 times their covalent radii and 0.7 Å of both atoms' shortest: Te–Ba 4.2 per nm² at 3.65 Å, Ge–Ba 4.2 per nm² at 3.76 Å", "structure": {"cell_A": [[4.108, 0.0, 0.0], [0.0, 5.765, 0.0], [0.0, 0.0, 57.6]], "symbols": "F F Ba Mg F F F F Mg Ba F F F F Ba Mg F F F F Mg Ba F F F F Ba Mg F F F F Mg Ba F F Ge Te Ge Te Ge Te Ge Te Ge Te Ge Te Ge Te Ge Te Ge Te Ge Te Ge Te", "substrate_atoms": 36, "positions_from_the_learned_potential_A": [[2.05, 4.31, 7.01], [2.05, 1.43, 7.39], [4.11, 2.89, 7.88], [2.06, 5.61, 8.46], [4.11, 5.57, 8.63], [2.05, 3.89, 9.54], [2.05, 0.96, 10.09], [0.0, 2.66, 10.92], [2.06, 2.69, 11.06], [0.0, 5.75, 11.89], [2.05, 4.2, 12.25], [2.05, 1.51, 12.61], [0.0, 4.4, 14.14], [4.11, 1.32, 14.5], [2.05, 2.87, 14.86], [0.0, 5.57, 15.69], [2.05, 5.54, 15.81], [0.0, 3.82, 16.62], [0.0, 0.94, 17.25], [2.05, 2.66, 18.06], [0.0, 2.69, 18.18], [2.05, 5.75, 19.01], [0.0, 4.2, 19.37], [4.11, 1.51, 19.74], [2.05, 4.4, 21.26], [2.05, 1.32, 21.63], [4.11, 2.87, 21.97], [2.06, 5.57, 22.81], [0.0, 5.55, 22.96], [2.06, 3.84, 23.79], [2.06, 1.01, 24.35], [0.0, 2.68, 25.28], [2.06, 2.72, 25.42], [0.0, 5.76, 25.96], [2.06, 4.32, 26.46], [2.06, 1.46, 26.91], [4.09, 1.48, 50.19], [4.09, 4.18, 50.59], [2.04, 4.28, 48.65], [2.04, 1.32, 48.33], [4.09, 1.5, 46.07], [4.09, 4.22, 46.19], [2.03, 4.26, 44.11], [2.03, 1.37, 44.11], [4.09, 1.37, 41.98], [4.09, 4.26, 41.98], [2.03, 4.26, 39.84], [2.03, 1.37, 39.84], [4.09, 1.37, 37.71], [4.09, 4.26, 37.71], [2.03, 4.26, 35.58], [2.03, 1.37, 35.58], [4.09, 1.49, 33.59], [4.09, 4.22, 33.53], [2.04, 4.3, 31.15], [2.03, 1.32, 31.31], [4.08, 1.52, 29.42], [4.09, 4.18, 29.26]], "relaxed_positions_A": [[2.05, 4.31, 7.01], [2.05, 1.43, 7.39], [4.11, 2.89, 7.88], [2.06, 5.61, 8.46], [4.11, 5.57, 8.63], [2.05, 3.89, 9.54], [2.05, 0.96, 10.09], [0.0, 2.66, 10.92], [2.06, 2.69, 11.06], [0.0, 5.75, 11.89], [2.05, 4.2, 12.25], [2.05, 1.51, 12.61], [0.0, 4.4, 14.14], [4.11, 1.32, 14.5], [2.05, 2.87, 14.86], [0.0, 5.57, 15.69], [2.05, 5.54, 15.81], [0.0, 3.82, 16.62], [0.0, 0.94, 17.25], [2.05, 2.66, 18.06], [0.0, 2.69, 18.18], [2.05, 5.75, 19.01], [0.0, 4.2, 19.37], [4.11, 1.51, 19.74], [2.05, 4.4, 21.26], [2.05, 1.32, 21.63], [4.11, 2.86, 22.01], [2.06, 5.57, 22.81], [0.0, 5.55, 22.96], [2.06, 3.83, 23.77], [2.05, 1.01, 24.34], [0.0, 2.69, 25.24], [2.06, 2.72, 25.41], [-0.0, 5.78, 25.98], [2.05, 4.34, 26.42], [2.05, 1.47, 26.9], [4.09, 1.45, 50.22], [4.1, 4.15, 50.62], [2.05, 4.24, 48.68], [2.04, 1.28, 48.36], [4.1, 1.46, 46.1], [4.09, 4.19, 46.22], [2.04, 4.22, 44.14], [2.04, 1.34, 44.14], [4.09, 1.34, 42.01], [4.09, 4.22, 42.01], [2.04, 4.22, 39.88], [2.04, 1.34, 39.88], [4.09, 1.34, 37.74], [4.09, 4.22, 37.74], [2.04, 4.22, 35.61], [2.04, 1.34, 35.61], [4.09, 1.49, 33.63], [4.09, 4.22, 33.51], [2.04, 4.3, 31.17], [2.04, 1.32, 31.33], [4.09, 1.51, 29.44], [4.09, 4.17, 29.26]], "largest_force_eV_per_A": 0.037}, "run_times": ["structure search with the learned potential PET-MAD and D3 (58 atoms): 93 s on 16 vCPUs (Intel Xeon).", "r²SCAN+rVV10 potentials and edges of a bulk crystal in our DFT code, 2 runs (2 to 12 atoms): 3 to 6 s each on 16 vCPUs (AMD EPYC).", "HSE06 band edges of a bulk crystal in our DFT code, 2 runs (2 to 12 atoms): 5 to 13 s each on 16 vCPUs (AMD EPYC).", "r²SCAN+rVV10 relaxation of a slab in our DFT code, 3 runs (22 to 58 atoms): 31 to 117 s each on 16 vCPUs (Intel Xeon).", "r²SCAN+rVV10 single point of a slab in our DFT code, 3 runs (22 to 58 atoms): 32 to 81 s each on 16 vCPUs (Intel Xeon)."]}